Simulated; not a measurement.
{"series": "Adsorption of WOCl4 on hydroxylated crystalline oxides", "what_changes": "the oxide", "about": "These values are gathered from the members' own records, and the series may have further members that aren't given here. A pair of members is compared in the methods that have both. The methods disagree on it if two put it in opposite orders, each by more than any stated margin, and it's otherwise too close to tell if one is within that margin. Signs are counted likewise. A percentage is null where the mean size is within the margin. Agreement between methods doesn't show that they're right.", "quantities": [{"quantity": "adsorption energy, in eV", "methods_and_checks": ["Plane-wave PAW DFT, with one adsorbate in a periodic slab's cell. A learned potential proposed the poses, r²SCAN+rVV10 relaxed the best, and the other functionals took its lowest structure, which they relaxed again on metals and left as it was elsewhere, so another form may be lower in them. Each value is for the lowest structure found in which the adsorbate stays whole, counted from the clean slab and the free adsorbate, and is negative for binding. A member that reacted in every start, or in effect in its lowest structure, is missing. Reactions weren't searched for and no barrier was calculated, so a member with no remark on a lower product may be only metastable too. Members can also differ in their cell, as each one's coverage shows, and unlike surfaces in their slab's thickness and in how fully they're ended."], "members": [{"member": "hydroxylated α-Al₂O₃(0001), with 15.3 bridging OH per nm²", "note": "0.7 per nm²; W bonded to the surface's O at 2.01 Å, hydrogen-bonded, with 1 Al–O bond of the slab opened; its class is unchecked against measurements", "r²SCAN+rVV10": -1.09, "rev-vdW-DF2": -0.98, "RPBE-D3": -1.06, "HSE06-D3": -1.31, "ωB97M-V": -1.07}, {"member": "hydroxylated anatase TiO₂(001), with 4.7 terminal OH per nm²", "note": "0.8 per nm²; W bonded to the surface's O at 1.93 Å, hydrogen-bonded; its class is unchecked against measurements", "r²SCAN+rVV10": -1.21, "rev-vdW-DF2": -0.81, "RPBE-D3": -0.53, "HSE06-D3": -1.24, "ωB97M-V": -1.23}, {"member": "hydroxylated monoclinic ZrO₂(-111), with 4.5 bridging OH per nm²", "note": "0.8 per nm²; W bonded to the surface's O at 2.05 Å, hydrogen-bonded, with 1 Zr–O bond of the slab opened; its class is unchecked against measurements", "r²SCAN+rVV10": -2.58, "rev-vdW-DF2": -2.15, "RPBE-D3": -1.76, "HSE06-D3": -2.98, "ωB97M-V": -2.83}], "agreement": {"margin": 0.05, "all methods": {"on_each_member's_sign": {"agree": 3, "disagree": 0}, "on_each_pair's_order": {"agree": 2, "disagree": 1}}, "rev-vdW-DF2 against r²SCAN+rVV10": {"on_each_member's_sign": {"agree": 3, "disagree": 0}, "on_each_pair's_order": {"agree": 2, "disagree": 1}, "mean_difference": 0.313, "mean_absolute_difference_as_percent_of_the_mean_size": 19.3, "mean_absolute_difference_in_changes_between_members_as_percent_of_their_mean_size": 21.5}, "RPBE-D3 against r²SCAN+rVV10": {"on_each_member's_sign": {"agree": 3, "disagree": 0}, "on_each_pair's_order": {"agree": 2, "disagree": 1}, "mean_difference": 0.51, "mean_absolute_difference_as_percent_of_the_mean_size": 31.4, "mean_absolute_difference_in_changes_between_members_as_percent_of_their_mean_size": 53.0}, "HSE06-D3 against r²SCAN+rVV10": {"on_each_member's_sign": {"agree": 3, "disagree": 0}, "on_each_pair's_order": {"agree": 2, "disagree": 1}, "mean_difference": -0.217, "mean_absolute_difference_as_percent_of_the_mean_size": 13.3, "mean_absolute_difference_in_changes_between_members_as_percent_of_their_mean_size": 24.8}, "ωB97M-V against r²SCAN+rVV10": {"on_each_member's_sign": {"agree": 3, "disagree": 0}, "on_each_pair's_order": {"agree": 3, "disagree": 0}, "mean_difference": -0.0833, "mean_absolute_difference_as_percent_of_the_mean_size": 5.9, "mean_absolute_difference_in_changes_between_members_as_percent_of_their_mean_size": 18.1}}}]}